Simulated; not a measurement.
{"property": "ideal shear strength", "host": "PtAl2", "host_structure": "fluorite-type", "load": "shear on (0 0 1) along [1 1 0]", "hydrostatic_pressure_GPa": -2, "series": ["The ideal strength of fluorite-type PtAl2 in shear on (0 0 1) along [1 1 0], by pressure"], "definition": "The crystal's (0 0 1) planes, whose normal is z, are sheared evenly towards [1 1 0], which is x, with its atoms and the other five stresses relaxed. The pressure, which is negative in tension, is applied first and kept. Strains are from that state, and stresses are beyond it. The ideal strength is the first peak of the true stress against the engineering strain, along a path that keeps the cell's periodicity and the symmetry that the load leaves. It is an upper bound for a crystal with no defects, and real ones usually fail far below it.", "method": "r²SCAN, PBEsol and RPBE each relaxed the crystal and followed its own path, in VASP 6.6.1 (a patched build), in a cell of 3 atoms with 2,744 k-points and Methfessel–Paxton smearing of 0.2 eV. All values are from plane waves to 600 eV and the PAW datasets Pt_sv_GW and Al. Stresses were corrected for the basis's Pulay stress. An optimiser of ours relaxed whatever the load's symmetry leaves free, until what was left should change the stress by about 1% or 0.02 GPa, though a point, even the peak, can be some 6% high where the crystal is about to give way. The highest point was then nudged, within that symmetry, and relaxed again more tightly. A fall of under 2% or 0.12 GPa isn't counted as a peak. The peak is the highest calculated point, so its strain can be off by half a step, and its stress can be about 2% low. The runs had no spin, and at the highest stress a start from parallel moments found no lower state. r²SCAN's path was tested near its highest stress, and further back if it was unstable there. The test took the phonons by finite displacements (Phonopy), at the 8 wavevectors of a supercell of 24 atoms with 168 k-points, and long waves in every direction from the elastic constants under that stress. It misses instabilities at other wavevectors, and any that has healed by that strain. Wavevectors are in the conventional cell's reciprocal vectors. There is no spin–orbit coupling, zero-point motion or temperature.", "known_errors": "Values of this sort haven't been checked against measurements. In a sample of cases, a finer k-mesh with less smearing moved most peaks by under 1%, but several metals' by up to 7%. Where a curve pauses, the mesh can also decide whether that pause counts as the first peak, and so change the value severalfold. Single points in a second code, our DFT code, on the same structures gave most peak stresses within 2%, and all over 1 GPa within 6%. A metal's first slope is less certain than its peak. ", "peak_stress_GPa": {"r2SCAN": 16.8, "PBEsol": 11.1, "RPBE": 12.7}, "agreement": "The methods span 5.7 GPa, or 42% of their mean size.", "strain_at_the_peak_percent": {"r2SCAN": 42.0, "PBEsol": 35.9, "RPBE": 42.0}, "how_the_path_ends": {"r2SCAN and RPBE": "The stress passes through a smooth peak.", "PBEsol": "The stress falls steeply or the crystal gives way between the peak and a strain of 36.8%."}, "earlier_instability": "In r²SCAN the path becomes unstable at about 11.0% strain and 5.25 GPa, which is 31% of its highest stress, by a soft phonon at q = (0.5, 0.5, -0.5). Beyond that the crystal would leave this path. It may fail there, or turn into a less symmetric form that carries more, which wasn't followed.", "unstrained_crystal": {"space_group": "Fm-3m (225)", "conventional_cell_to_which_the_indices_refer": {"r2SCAN": {"a_ang": 5.928}, "PBEsol": {"a_ang": 5.926}, "RPBE": {"a_ang": 6.01}}, "structure_r2SCAN": {"cell_ang": [[2.096, 2.096, 2.964], [2.096, -2.096, 2.964], [4.191, 0.0, 0.0]], "atoms_ang": ["Pt 0.000 0.000 0.000", "Al 2.096 0.000 1.482", "Al 6.287 0.000 4.446"]}}, "path_r2SCAN": {"columns": ["strain_percent", "stress_GPa", "enthalpy_meV_per_atom", "volume_change_percent", "strain_along_z_percent", "the_Al–Al_bond_that_stretches_most_ang"], "rows": ["0.0 | 0.0 | 0.0 | 0.0 | 0.0 | 2.964", "1.4 | 0.71 | 0.5 | 0.0 | 0.0 | 2.981", "3.5 | 1.68 | 3.3 | 0.0 | -0.1 | 3.009", "7.0 | 3.43 | 12.8 | -0.1 | -0.4 | 3.057", "10.5 | 5.06 | 29.1 | -0.1 | -1.1 | 3.112", "14.0 | 6.46 | 50.7 | -0.3 | -2.1 | 3.172", "17.5 | 7.56 | 77.0 | -0.5 | -3.4 | 3.239", "21.0 | 8.43 | 106.5 | -0.9 | -4.9 | 3.307", "24.5 | 9.54 | 140.2 | -1.3 | -6.3 | 3.367", "28.0 | 10.5 | 177.6 | -1.7 | -7.8 | 3.431", "31.5 | 11.6 | 218.5 | -2.1 | -9.0 | 3.484", "35.0 | 13.5 | 266.7 | -2.2 | -9.6 | 3.517", "38.5 | 15.4 | 323.1 | -2.2 | -9.9 | 3.541", "42.0 | 16.8 | 385.4 | -1.5 | -9.2 | 3.546", "43.8 | 16.8 | 417.5 | -1.0 | -8.6 | 3.545", "45.5 | 16.0 | 447.0 | -0.3 | -8.1 | 3.545"]}, "tests_of_stability_r2SCAN": {"columns": ["strain_percent", "lowest_phonon", "stiffness_of_the_softest_long_wave_GPa"], "rows": ["10.5 | 0.45 THz at q = (0.5, 0.5, -0.5) | 6.6", "14.0 | 1.13i THz at q = (0.5, 0.5, -0.5) | 1.8", "17.5 | 1.68i THz at q = (0.5, 0.5, -0.5) | -14.9", "28.0 | 2.34i THz at q = (0.5, 0.5, -0.5) | -15.9", "42.0 | 3.22i THz at q = (0.5, -0.5, 0.5) | -19.2"]}, "path_PBEsol_strain_percent_and_stress_GPa": "0.0 0.0; 1.4 0.68; 3.5 1.59; 7.0 3.2; 10.5 4.68; 14.0 5.95; 17.5 6.9; 21.0 7.48; 24.5 8.14; 28.0 8.85; 31.5 9.55; 35.0 10.9; 35.9 11.1", "path_RPBE_strain_percent_and_stress_GPa": "0.0 0.0; 1.4 0.62; 3.5 1.46; 7.0 2.97; 10.5 4.37; 14.0 5.6; 17.5 6.56; 21.0 7.12; 24.5 7.83; 28.0 8.61; 31.5 9.41; 35.0 10.8; 38.5 12.2; 40.2 12.7; 42.0 12.7; 43.8 12.3; 45.5 11.5", "at_the_highest_stress_r2SCAN": {"space_group": "C2/m (12)", "stresses_xx_yy_zz_yz_xz_xy_GPa_tension_positive": [-0.01, 0.0, 0.0, 0.0, 16.8, 0.0], "bonds_in_the_cell_with_their_lengths_unstrained_and_here_ang": ["2 Al–Al: 2.96 to 3.55", "2 Pt–Al: 2.57 to 3.00", "1 Al–Al: 2.96 to 3.06", "1 Al–Al: 2.96 to 3.01", "4 Pt–Al: 2.57 to 2.59", "2 Pt–Al: 2.57 to 2.44", "2 Al–Al: 2.96 to 2.72"], "structure": {"cell_ang": [[3.506, 2.108, 2.69], [3.506, -2.108, 2.69], [4.523, 0.0, 0.0]], "atoms_ang": ["Pt 0.000 0.000 0.000", "Al 2.596 0.000 1.494", "Al 8.938 0.000 3.886"]}}, "run_times": ["r²SCAN relaxation of the crystal, in VASP, 2 runs (3 atoms): 96 to 270 s each on 16 vCPUs (AMD EPYC, Intel Xeon).", "r²SCAN relaxations along the path, in VASP, 4 runs (3 atoms): 1,300 to 1,548 s each on 16 vCPUs (AMD EPYC).", "r²SCAN single point at the peak, and a trial of moments, in VASP (3 atoms): 520 s on 16 vCPUs (Intel Xeon).", "r²SCAN phonons and stiffness of the unstrained crystal, in VASP (24 atoms): 1,418 s on 32 vCPUs (AMD EPYC).", "r²SCAN phonons and stiffness of the strained crystal, in VASP, 5 runs (24 atoms): 4,028 to 6,794 s each on 32 vCPUs (AMD EPYC, Intel Xeon).", "PBEsol relaxation of the crystal, in VASP (3 atoms): 26 s on 16 vCPUs (Intel Xeon).", "PBEsol relaxations along the path, in VASP (3 atoms): 1,372 s on 16 vCPUs (Intel Xeon).", "RPBE relaxation of the crystal, in VASP (3 atoms): 38 s on 16 vCPUs (Intel Xeon).", "RPBE relaxations along the path, in VASP (3 atoms): 1,287 s on 16 vCPUs (Intel Xeon)."]}